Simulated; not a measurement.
{"formula": "La12Cr5C15", "space_group": "P-62m", "property": "orbital make-up of the electronic states", "method": {"name": "r²SCAN, with Löwdin's projections of the states", "program": "our DFT code", "known_error": "In our tests on 61 crystals, our DFT code and VASP agreed within 0.05 eV on a centre and 1 point on a share nine times in ten, but another choice of orbitals often changes a share by 10 to 60% of itself, and typically moves a centre by 0.1 eV, or by 0.3 for an early metal's d and 0.7 for a metal's p."}, "notes": ["Our DFT code projects the states on free atoms' orbitals, made orthogonal by Löwdin's method, and our own script averages over energy, so counts and shares are approximate.", "A shell's centre is the mean energy of the middle 80% of its filled states, over all its element's atoms, and its marks are the means around their 10% and 90% points. Its count includes its share of the bonds, so a formally empty shell has one too.", "Energies are from the Fermi level, and states are counted down to −12 eV, or −17 for La 5d, Cr 3d and C 2p. A shell may have gaps between its marks, so its centre is a mean and needn't be a level. Weight in a distant band can pull a mark far out, and the centre too.", "Densities of states are of both spins, and are converged to about 5%, except beside narrow peaks and in dips. Those at the Fermi level are averaged over about 0.1 eV, so beside a steep edge they take in its tail.", "The rest of the states lies in shells that aren't named, such as most elements' outer s, or in no orbital, as between the atoms. Most metals' empty p shells aren't projected on, so their neighbours' counts and shares take in part of that weight.", "The d shell of La is wide enough to take in part of the neighbours' states, so its weight in the filled states and at the Fermi level can be too high.", "The f shell of La is empty in the free atom, so its count is mixed in from other states, and its weight in the filled states and at the Fermi level depends much on the projection.", "The remaining notes are on the crystal's structure and ground state.", "r²SCAN can give a metal moments that are too large, or that the real one lacks, and can choose the wrong order."], "values": {"filled_shells": {"La 5d": {"electrons_per_atom": 1.9, "centre_eV": -2.71, "lower_mark_eV": null, "upper_mark_eV": -0.7}, "La 4f": {"electrons_per_atom": 0.2, "centre_eV": -1.99, "lower_mark_eV": -6.0, "upper_mark_eV": -0.6}, "Cr 3d": {"electrons_per_atom": 5.0, "centre_eV": -2.06, "lower_mark_eV": -5.6, "upper_mark_eV": -0.6}, "C 2p": {"electrons_per_atom": 3.1, "centre_eV": -3.04, "lower_mark_eV": -6.7, "upper_mark_eV": -1.2}}, "states_at_the_fermi_level_per_eV_per_atom": 0.19, "mean_states_per_eV_per_atom_in_ranges_from_the_fermi_level": {"−1.5 to 0 eV": 0.59, "−0.3 to 0 eV": 0.086, "0 to 0.3 eV": 0.37, "0 to 1.5 eV": 0.55}, "shares_at_the_fermi_level_percent": {"La 5d": 44, "C 2p": 26, "Cr 3d": 14, "La 4f": 7, "the rest": 9}, "states_at_the_fermi_level_per_eV_per_atom_of_its_element": {"La 5d": 0.22, "La 4f": 0.034, "Cr 3d": 0.17, "C 2p": 0.1}}, "structure": {"cell": {"a": 10.963, "c": 5.478}, "sites": [["La", "3f", 0.207, 0, 0], ["La", "3f", 0.583, 0, 0], ["La", "6k", 0.1865, 0.4609, 0.5], ["Cr", "2c", "1/3", "2/3", 0], ["Cr", "3g", 0.8598, 0, 0.5], ["C", "3g", 0.1975, 0, 0.5], ["C", "3g", 0.5646, 0, 0.5], ["C", "3g", 0.687, 0, 0.5], ["C", "6j", 0.1957, 0.483, 0]], "relaxed_in": "r²SCAN", "starting_structure": "a guess, made by putting other elements into another crystal's structure, and relaxing or resizing it with learned potentials"}, "ground_state": {"method": "r²SCAN", "program": "our DFT code", "energy_above_hull_meV_per_atom": 0, "magnetic_order": "antiferromagnetic"}, "notes_on_the_results": {"notes": ["Part of La 5d lies far down, among the s bands, which pull its lower mark down to −8.9 eV, so that isn't given as a value.", "Within 1.5 eV of the Fermi level the density of states, per eV and atom and averaged over about 0.1 eV, is highest (0.95) at −0.65 eV. It stays above half of that from −2.18 to −0.43 eV, which reaches beyond those 1.5 eV. Within 1.5 eV of the Fermi level it is lowest (0.071) at −0.25 eV."]}, "run_times": {"this_property": ["Our DFT code, r²SCAN single point with density of states (64 atoms, 4×4×4 k-mesh, 294-point k-mesh for the density of states, spin-polarised): 20 min on 16 vCPUs (Intel Xeon)."]}}